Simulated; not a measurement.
{"series": "Co clusters on bare GaAs(110)", "what_changes": "the number of atoms", "about": "These values are gathered from the members' own records, and the series may have further members that aren't given here. A pair of members is compared in the methods that have both. The methods disagree on it if two put it in opposite orders, each by more than any stated margin, and it's otherwise too close to tell if one is within that margin. Signs are counted likewise. A percentage is null where the mean size is within the margin. Agreement between methods doesn't show that they're right.", "quantities": [{"quantity": "energy per atom over the bulk metal, in eV", "methods_and_checks": ["Slab DFT in our DFT code, on the lowest flat and heaped clusters that a search with learned potentials and DFT found. Each semilocal method relaxed those, and any hybrid's or VASP's values are single points. A positive binding is a gain. One that breaks or much stretches a bond of the slab counts as reacted, and is used only where no other was found, or where most clusters react. A cluster is heaped if an atom sits on top of others, or stands over 1.2 Å above one and clearly further from the slab, so an upright one counts. Any other is called flat, and can be tilted, puckered or even three-dimensional. Either may be a saddle. This method missed our own marks against measurements. In r²SCAN+rVV10, dimers' binding on metals had a median error of 47% (0.09 eV; always guessing the measured median gives 34%), too strong in 6 of 14, with the right sign in 10 of 11 changes over 0.1 eV. Lone atoms' binding, nearly all on metals, had a median error of 26% (0.53 eV; always guessing the measured median gives 15%), too strong in 21 of 26, with the right sign in 48 of 62 changes over 0.1 eV. Whether the flat cluster of six is the lower gave the observed wetting in 50 of 59 pairs, and wrongly said 'wets' in 9 and 'does not wet' in 0, while guessing that metals alone are wetted gets 50. No nitride, silica or passivated face was among these. The search can miss a form's lowest cluster, and the slab, its mesh or a sheet's cell can be too small. A search of twice the effort from another seed, on 25 random pairs whose surface mostly stays intact, ended over 0.1 eV lower for 8 of 129 structures and as much higher for 1 (by at most 1.2 eV, or 11% of that one's binding against free atoms). It found 6 forms that the first hadn't, and missed 3. With a denser mesh (and a metal one layer thicker) or a wider sheet, the binding per atom of 12 clusters of four against free atoms moved by at most 0.09 eV (2%). Heaped less flat moved by at most 0.11 eV (10% of its mean size), but for one case whose new search missed the lowest heap, by 2.0 eV."], "members": [{"member": "2 atoms", "note": "The surface reacts, and a lower structure may well have been missed.", "r²SCAN+rVV10": 1.43, "PBEsol": 1.34, "rev-vdW-DF2": 1.31}, {"member": "3 atoms", "note": "The surface reacts, and a lower structure may well have been missed.", "r²SCAN+rVV10": 1.29, "PBEsol": 1.11, "rev-vdW-DF2": 1.18}], "agreement": {"margin": 0.04, "all methods": {"on_each_member's_sign": {"agree": 2, "disagree": 0}, "on_each_pair's_order": {"agree": 1, "disagree": 0}}, "PBEsol against r²SCAN+rVV10": {"on_each_member's_sign": {"agree": 2, "disagree": 0}, "on_each_pair's_order": {"agree": 1, "disagree": 0}, "mean_difference": -0.135, "mean_absolute_difference_as_percent_of_the_mean_size": 9.9, "mean_absolute_difference_in_changes_between_members_as_percent_of_their_mean_size": 64.3}, "rev-vdW-DF2 against r²SCAN+rVV10": {"on_each_member's_sign": {"agree": 2, "disagree": 0}, "on_each_pair's_order": {"agree": 1, "disagree": 0}, "mean_difference": -0.115, "mean_absolute_difference_as_percent_of_the_mean_size": 8.5, "mean_absolute_difference_in_changes_between_members_as_percent_of_their_mean_size": 7.1}}}]}